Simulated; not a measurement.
{"series": "Adsorption of CHF3 on monoclinic ZrO₂(-111)", "what_changes": "how the surface is ended", "about": "These values are gathered from the members' own records, and the series may have further members that aren't given here. A pair of members is compared in the methods that have both. The methods disagree on it if two put it in opposite orders, each by more than any stated margin, and it's otherwise too close to tell if one is within that margin. Signs are counted likewise. A percentage is null where the mean size is within the margin. Agreement between methods doesn't show that they're right.", "quantities": [{"quantity": "adsorption energy, in eV", "methods_and_checks": ["Plane-wave PAW DFT, with one adsorbate in a periodic slab's cell. A learned potential proposed the poses, r²SCAN+rVV10 relaxed the best, and the other functionals took its lowest structure, which they relaxed again on metals and left as it was elsewhere, so another form may be lower in them. Each value is for the lowest structure found in which the adsorbate stays whole, counted from the clean slab and the free adsorbate, and is negative for binding. A member that reacted in every start, or in effect in its lowest structure, is missing. Reactions weren't searched for and no barrier was calculated, so a member with no remark on a lower product may be only metastable too. Members can also differ in their cell, as each one's coverage shows, and unlike surfaces in their slab's thickness and in how fully they're ended."], "members": [{"member": "bare monoclinic ZrO₂(-111)", "note": "0.8 per nm²; F bonded to the surface's Zr at 2.54 Å; its class is unchecked against measurements", "r²SCAN+rVV10": -0.73, "rev-vdW-DF2": -0.55, "RPBE-D3": -0.39, "HSE06-D3": -0.6, "ωB97M-V": -0.74}, {"member": "fluorinated monoclinic ZrO₂(-111), with 18.0 F per nm²", "note": "0.8 per nm²; F bonded to the surface's Zr at 2.61 Å; counted from a metastable form of the clean slab; its class is unchecked against measurements", "r²SCAN+rVV10": -0.44, "rev-vdW-DF2": -0.25, "RPBE-D3": -0.06, "HSE06-D3": -0.29, "ωB97M-V": -0.43}, {"member": "hydroxylated monoclinic ZrO₂(-111), with 4.5 bridging OH per nm²", "note": "0.8 per nm²; F bonded to the surface's Zr at 2.58 Å; its class is unchecked against measurements", "r²SCAN+rVV10": -0.62, "rev-vdW-DF2": -0.46, "RPBE-D3": -0.37, "HSE06-D3": -0.52, "ωB97M-V": -0.63}], "agreement": {"margin": 0.05, "all methods": {"on_each_member's_sign": {"agree": 3, "disagree": 0}, "on_each_pair's_order": {"agree": 2, "disagree": 0, "too_close_to_tell": 1}}, "rev-vdW-DF2 against r²SCAN+rVV10": {"on_each_member's_sign": {"agree": 3, "disagree": 0}, "on_each_pair's_order": {"agree": 3, "disagree": 0}, "mean_difference": 0.177, "mean_absolute_difference_as_percent_of_the_mean_size": 29.6, "mean_absolute_difference_in_changes_between_members_as_percent_of_their_mean_size": 10.3}, "RPBE-D3 against r²SCAN+rVV10": {"on_each_member's_sign": {"agree": 3, "disagree": 0}, "on_each_pair's_order": {"agree": 2, "disagree": 0, "too_close_to_tell": 1}, "mean_difference": 0.323, "mean_absolute_difference_as_percent_of_the_mean_size": 54.2, "mean_absolute_difference_in_changes_between_members_as_percent_of_their_mean_size": 44.8}, "HSE06-D3 against r²SCAN+rVV10": {"on_each_member's_sign": {"agree": 3, "disagree": 0}, "on_each_pair's_order": {"agree": 3, "disagree": 0}, "mean_difference": 0.127, "mean_absolute_difference_as_percent_of_the_mean_size": 21.2, "mean_absolute_difference_in_changes_between_members_as_percent_of_their_mean_size": 17.2}, "ωB97M-V against r²SCAN+rVV10": {"on_each_member's_sign": {"agree": 3, "disagree": 0}, "on_each_pair's_order": {"agree": 3, "disagree": 0}, "mean_difference": -0.00333, "mean_absolute_difference_as_percent_of_the_mean_size": 1.7, "mean_absolute_difference_in_changes_between_members_as_percent_of_their_mean_size": 6.9}}}]}